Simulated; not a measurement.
{"formula": "Zr6Pt2C", "space_group": "P2_1/c", "property": "orbital make-up of the electronic states", "method": {"name": "r²SCAN, with Löwdin's projections of the states", "program": "our DFT code", "known_error": "In our tests on 61 crystals, our DFT code and VASP agreed within 0.05 eV on a centre and 1 point on a share nine times in ten, but another choice of orbitals often changes a share by 10 to 60% of itself, and typically moves a centre by 0.1 eV, or by 0.3 for an early metal's d and 0.7 for a metal's p."}, "notes": ["Our DFT code projects the states on free atoms' orbitals, made orthogonal by Löwdin's method, and our own script averages over energy, so counts and shares are approximate.", "A shell's centre is the mean energy of the middle 80% of its filled states, over all its element's atoms, and its marks are the means around their 10% and 90% points. Its count includes its share of the bonds, so a formally empty shell has one too.", "Energies are from the Fermi level, and states are counted down to −12 eV, or −17 for Zr 4d and C 2p. A shell may have gaps between its marks, so its centre is a mean and needn't be a level. Weight in a distant band can pull a mark far out, and the centre too.", "Densities of states are of both spins, and are converged to about 5%, except beside narrow peaks and in dips. Those at the Fermi level are averaged over about 0.1 eV, so beside a steep edge they take in its tail.", "The rest of the states lies in shells that aren't named, such as most elements' outer s, or in no orbital, as between the atoms. Most metals' empty p shells aren't projected on, so their neighbours' counts and shares take in part of that weight.", "These states are calculated without spin–orbit coupling, which would split Pt 5d."], "structure": {"cell": {"a": 6.044, "b": 6.515, "c": 10.79, "beta": 122.03}, "sites": [["Zr", "4e", 0.1185, 0.0168, 0.2414], ["Zr", "4e", 0.2364, 0.6969, 0.0529], ["Zr", "4e", 0.3603, 0.1882, 0.0555], ["Pt", "4e", 0.3089, 0.0927, 0.7561], ["C", "2a", 0, 0, 0]], "relaxed_in": "r²SCAN", "starting_structure": "a guess, made by putting other elements into a known structure and scaling its cell"}, "values": {"filled_shells": {"Zr 4d": {"electrons_per_atom": 2.9, "centre_eV": -2.13, "lower_mark_eV": -4.9, "upper_mark_eV": -0.3}, "Pt 5d": {"electrons_per_atom": 8.8, "centre_eV": -4.31, "lower_mark_eV": -4.8, "upper_mark_eV": -3.3}, "C 2p": {"electrons_per_atom": 3.3, "centre_eV": -3.33, "lower_mark_eV": -4.8, "upper_mark_eV": -1.5}}, "states_at_the_fermi_level_per_eV_per_atom": 0.62, "mean_states_per_eV_per_atom_in_ranges_from_the_fermi_level": {"−1.5 to 0 eV": 0.87, "−0.3 to 0 eV": 0.76, "0 to 0.3 eV": 0.75, "0 to 1.5 eV": 0.9}, "shares_at_the_fermi_level_percent": {"Zr 4d": 74, "Pt 5d": 6, "C 2p": 2, "the rest": 19}, "states_at_the_fermi_level_per_eV_per_atom_of_its_element": {"Zr 4d": 0.69, "Pt 5d": 0.16, "C 2p": 0.085}}, "ground_state": {"method": "r²SCAN", "program": "our DFT code", "energy_above_hull_meV_per_atom": 60, "magnetic_order": "none"}, "notes_on_the_results": {"notes": ["Within 1.5 eV of the Fermi level the density of states, per eV and atom and averaged over about 0.1 eV, is highest (1.10) at +0.85 eV. Within 1.5 eV of the Fermi level it is lowest (0.61) at +0.05 eV."]}, "run_times": {"this_property": ["Our DFT code, r²SCAN single point with density of states (18 atoms, 144 k-points, 770-point k-mesh for the density of states): 88 s on 16 vCPUs (AMD EPYC)."]}}